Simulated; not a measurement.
{"formula": "Ag3GeP7", "space_group": "P2_1/m", "property": "orbital make-up of the electronic states", "method": {"name": "r²SCAN, with Löwdin's projections of the states", "program": "our DFT code", "known_error": "In our tests on 61 crystals, our DFT code and VASP agreed within 0.05 eV on a centre and 1 point on a share nine times in ten, but another choice of orbitals often changes a share by 10 to 60% of itself, and typically moves a centre by 0.1 eV, or by 0.3 for an early metal's d and 0.7 for a metal's p."}, "notes": ["Our DFT code projects the states on free atoms' orbitals, made orthogonal by Löwdin's method, and our own script averages over energy, so counts and shares are approximate.", "A shell's centre is the mean energy of the middle 80% of its filled states, over all its element's atoms, and its marks are the means around their 10% and 90% points. Its count includes its share of the bonds, so a formally empty shell has one too.", "Energies are from the valence-band top, and states are counted down to −12 eV, or −17 for Ge 4s, Ge 4p and P 3p. A shell may have gaps between its marks, so its centre is a mean and needn't be a level. Weight in a distant band can pull a mark far out, and the centre too.", "The shares of the highest filled and the lowest empty state are means over any states that are degenerate with them. Those within 0.3 eV can differ, since a flatter band nearby can outweigh that state."], "caution": "Some of these results are doubtful; see the notes after them.", "structure": {"cell": {"a": 6.26, "b": 11.015, "c": 6.412, "beta": 107.21}, "sites": [["Ag", "2e", 0.0788, 0.25, 0.3205], ["Ag", "4f", 0.3053, 0.6101, 0.6877], ["Ge", "2e", 0.6939, 0.25, 0.9498], ["P", "2e", 0.2939, 0.25, 0.7308], ["P", "4f", 0.1701, 0.0814, 0.8396], ["P", "4f", 0.1969, 0.5993, 0.279], ["P", "4f", 0.2811, 0.0834, 0.1962]], "relaxed_in": "r²SCAN", "starting_structure": "a guess, made by putting other elements into another crystal's structure, and relaxing or resizing it with learned potentials"}, "values": {"filled_shells": {"Ag 4d": {"electrons_per_atom": 9.8, "centre_eV": -4.82, "lower_mark_eV": -5.9, "upper_mark_eV": -3.2}, "Ge 4s": {"electrons_per_atom": 1.5, "centre_eV": -8.86, "lower_mark_eV": -12.6, "upper_mark_eV": -3.0}, "Ge 4p": {"electrons_per_atom": 2.6, "centre_eV": -4.27, "lower_mark_eV": -9.7, "upper_mark_eV": -1.3}, "P 3p": {"electrons_per_atom": 3.5, "centre_eV": -4.61, "lower_mark_eV": -10.0, "upper_mark_eV": -1.2}}, "shares_within_0.3_eV_of_the_valence_band_top_percent": {"P 3p": 70, "Ag 4d": 16, "Ge 4p": 2, "the rest": 13}, "shares_within_0.3_eV_of_the_conduction_band_bottom_percent": {"P 3p": 36, "Ge 4s": 11, "Ge 4p": 7, "Ag 4d": 4, "the rest": 42}, "shares_of_the_highest_filled_state_percent": {"P 3p": 70, "Ag 4d": 16, "Ge 4p": 1, "the rest": 13}, "shares_of_the_lowest_empty_state_percent": {"P 3p": 34, "Ge 4s": 11, "Ge 4p": 6, "Ag 4d": 4, "the rest": 46}}, "ground_state": {"method": "r²SCAN", "program": "our DFT code", "energy_above_hull_meV_per_atom": 0, "magnetic_order": "none"}, "notes_on_the_results": {"notes": ["The rest of the states lies in shells that aren't named, such as most elements' outer s, or in no orbital, as between the atoms. At the conduction-band bottom it is so large that the named shells are a poor description. Most metals' empty p shells aren't projected on, so their neighbours' counts and shares take in part of that weight.", "The remaining notes are on the crystal's structure and ground state.", "In r²SCAN, a gap as narrow as this crystal's is often half the real one, or less."]}, "run_times": {"this_property": ["Our DFT code, r²SCAN single point with density of states (22 atoms, 75 k-points, 450-point k-mesh for the density of states): 57 s on 16 vCPUs (AMD EPYC)."]}}